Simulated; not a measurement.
{"title": "Ordered monolayers of R–PO(OH)₂ (R = 1H,1H,2H,2H-perfluorodecyl) on bare Co(0001)", "method": "Plane-wave PAW DFT in VASP 6.6.1, at 0 K with no vibrations. rev-vdW-DF2 relaxed the structures, and r²SCAN+rVV10, optB88-vdW and BEEF-vdW are single points on those. The three vdW-DFs use VASP's recommended PAW datasets at 500 eV, and r²SCAN+rVV10 harder ones at 600 eV. The single points have real-space projectors, a dipole correction and on a metal a finer mesh of k-points than the relaxations. Smearing is Gaussian, of 0.15 eV on a metal and otherwise 0.03, and energies are extrapolated to none. At each density, rigid molecules with extended chains were packed from random starts, the learned potential PET-MAD-S with D3 relaxed and varied the best of those, and DFT relaxed the lowest few. The free molecule is the lowest of up to four conformers, with its chain extended. A second search on the potential began from the lowest arrangements of the heads and their protons that it had found with ethyl tails. The face is a ferromagnet, with collinear spins.", "known_errors": "This kind of calculation missed our marks against measured monolayers, each of which was compared at its measured density, or else at the one with the lowest energy per molecule. For 33 layers the change of work function was off by 0.5 to 0.6 eV (69 to 87%, by the functional), mostly too negative, which is about as poor as guessing one value. Only 8 of those were measured from a clean face, and there rev-vdW-DF2 was off by 0.4 eV (56%). The tilts of 22 were off by 23° (109%), mostly too large. The thicknesses of 13 were off by 18%, and the densities of 18 by 19%, both mostly too small. The energies are unchecked. A second, harder search of 55 random layers found a packing over 0.1 eV lower for 3 of them, by up to 0.3 eV (16%). It moved their changes of work function, which depend strongly on the packing, by about 0.14 eV (12%) on average, and by up to 1.6 eV. Finer k-points moved 16 layers' energies by at most 0.02 eV (0.3% on average). The layer is a perfect crystal with at most three molecules in its cell, on a flat face. So small a cell can space the heads unevenly, which overstates a layer's crowding. A real layer has disordered chains, domains and pinholes, and may rebuild the face, as thiolates do on Cu, Ag and Au by binding adatoms. The search started from the stated form of the head, with acidic protons free to move, so another form may be lower. No barrier to forming the layer, or to its falling apart, was calculated. The energies leave out the entropy that a gas loses on binding, and any solvent, so they don't by themselves say which density forms. ", "face": {"name": "bare Co(0001)", "made": "The slab was cut from the bulk crystal, with 4 atomic layers. The lowest 2 are held at the bulk's places. It keeps the lattice constants of r²SCAN+rVV10, and was relaxed again in each layer's own cell."}, "molecule": {"formula": "C₁₀H₆F₁₇O₃P", "smiles": "OP(=O)(O)CCC(F)(F)C(F)(F)C(F)(F)C(F)(F)C(F)(F)C(F)(F)C(F)(F)C(F)(F)F", "R": "1H,1H,2H,2H-perfluorodecyl"}, "equation": "R–PO(OH)₂ → RPO₃H* + ½ H₂", "notation": "* marks what is on the face, and a negative energy is downhill from the clean face and the gas. A tilt is from the face's normal, and the thickness runs from the clean face's highest atom to each molecule's highest, both other than H, and is averaged over the cell's molecules. The change of work function is that of the vacuum level over the face, against that under the slab. The change of moment is the whole cell's spin less the clean slab's, and is uncertain by about 0.2 μB, a third of a thiolate's.", "layers": [{"molecules_per_nm²": 3.81, "area_per_molecule_Å²": 26.3, "molecules_in_the_cell": 2, "k_points": "4×8, and 3×6 in r²SCAN+rVV10", "energy_of_the_equation_per_molecule_eV": {"r²SCAN+rVV10": -2.72}, "change_of_work_function_eV": {"r²SCAN+rVV10": -0.08}, "change_of_moment_per_molecule_μB": {"r²SCAN+rVV10": 0.4}, "work_function_of_the_clean_slab_eV": {"rev-vdW-DF2": 5.23, "r²SCAN+rVV10": 5.12, "optB88-vdW": 5.24, "BEEF-vdW": 5.14}, "tilt_of_each_tail_degrees": [23, 25], "thickness_Å": 16.0, "gauche_bonds_within_the_cell's_tails": 0, "each_molecule's_bonds_to_the_face_Å": ["O–Co 2.03, O–Co 2.07, O–Co 2.13, O–Co 2.34", "O–Co 2.17, O–Co 2.18, O–Co 2.20"], "packings_relaxed_with_the_potential": 240, "DFT's_other_packings_above_it_eV_per_molecule": [0.0, 0.06, 0.14, 0.2, 0.26], "doubts": ["Some of these results are doubtful; see the notes after them."], "notes_on_the_results": {"doubts": ["rev-vdW-DF2 gave no energy, since one of its runs didn't converge, lost its magnetism or stopped.", "optB88-vdW gave no energy, since one of its runs didn't converge, lost its magnetism or stopped.", "BEEF-vdW gave no energy, since one of its runs didn't converge, lost its magnetism or stopped."]}}, {"molecules_per_nm²": 3.17, "area_per_molecule_Å²": 31.5, "molecules_in_the_cell": 1, "k_points": "7×9, and 5×6 in r²SCAN+rVV10", "energy_of_the_equation_per_molecule_eV": {"rev-vdW-DF2": -2.25, "r²SCAN+rVV10": -2.58, "optB88-vdW": -2.89, "BEEF-vdW": -2.03}, "energy_per_area_in_rev-vdW-DF2_eV_per_nm²": -7.1, "change_of_work_function_eV": {"rev-vdW-DF2": 0.0, "r²SCAN+rVV10": -0.05, "optB88-vdW": 0.05, "BEEF-vdW": 0.18}, "change_of_moment_per_molecule_μB": {"rev-vdW-DF2": 0.0, "r²SCAN+rVV10": 0.5, "optB88-vdW": 0.0, "BEEF-vdW": 0.1}, "work_function_of_the_clean_slab_eV": {"rev-vdW-DF2": 5.23, "r²SCAN+rVV10": 5.11, "optB88-vdW": 5.24, "BEEF-vdW": 5.14}, "tilt_of_each_tail_degrees": [43], "thickness_Å": 13.7, "gauche_bonds_within_the_cell's_tails": 0, "each_molecule's_bonds_to_the_face_Å": ["O–Co 1.98, O–Co 2.04"], "packings_relaxed_with_the_potential": 238, "DFT's_other_packings_above_it_eV_per_molecule": [0.03, 0.06]}, {"molecules_per_nm²": 2.72, "area_per_molecule_Å²": 36.8, "molecules_in_the_cell": 1, "k_points": "7×7, and 5×5 in r²SCAN+rVV10", "energy_of_the_equation_per_molecule_eV": {"rev-vdW-DF2": -1.88, "r²SCAN+rVV10": -2.1, "optB88-vdW": -2.4, "BEEF-vdW": -1.68}, "energy_per_area_in_rev-vdW-DF2_eV_per_nm²": -5.1, "change_of_work_function_eV": {"rev-vdW-DF2": -0.8, "r²SCAN+rVV10": -0.92, "optB88-vdW": -0.76, "BEEF-vdW": -0.62}, "change_of_moment_per_molecule_μB": {"rev-vdW-DF2": 0.0, "r²SCAN+rVV10": 0.7, "optB88-vdW": -0.1, "BEEF-vdW": 0.1}, "work_function_of_the_clean_slab_eV": {"rev-vdW-DF2": 5.23, "r²SCAN+rVV10": 5.11, "optB88-vdW": 5.23, "BEEF-vdW": 5.14}, "tilt_of_each_tail_degrees": [47], "thickness_Å": 13.2, "gauche_bonds_within_the_cell's_tails": 0, "each_molecule's_bonds_to_the_face_Å": ["O–Co 2.02, O–Co 2.07, O–Co 2.28"], "packings_relaxed_with_the_potential": 236, "DFT's_other_packings_above_it_eV_per_molecule": [0.13, 0.15]}], "between_the_densities": {"molecules_per_nm²_with_the_lowest_energy_per_molecule": {"r²SCAN+rVV10": 3.81}, "one_density_is_within_0.05_eV_of_the_lowest_in_every_method": true, "energy_of_each_added_molecule_eV": {"from 2.72 to 3.17 per nm²": {"r²SCAN+rVV10": -5.4}, "from 3.17 to 3.81 per nm²": {"r²SCAN+rVV10": -3.5}}, "note": "An added molecule's energy is a small difference between two layers, which magnifies their errors several times."}, "structure_of_one_layer": {"molecules_per_nm²": 3.17, "cell_Å": [[-1.232, 6.4, 0.0], [-4.927, 0.0, 0.0], [0.0, 0.0, 42.0]], "atoms_Å": ["Co -2.46 1.42 1.00 held", "Co -1.23 0.71 3.00 held", "Co -2.46 1.44 5.04", "Co -1.23 0.71 6.95", "Co -3.69 3.56 1.00 held", "Co -2.46 2.84 3.00 held", "Co -3.68 3.54 5.04", "Co -2.48 2.83 7.10", "Co -4.93 5.69 1.00 held", "Co -3.69 4.98 3.00 held", "Co -4.93 5.68 5.03", "Co -3.68 4.99 6.94", "Co -4.93 1.42 1.00 held", "Co -3.69 0.71 3.00 held", "Co -4.93 1.42 5.02", "Co -3.69 0.71 6.94", "Co -1.23 3.56 1.00 held", "Co -4.93 2.84 3.00 held", "Co -1.25 3.56 5.07", "Co -4.93 2.82 6.92", "Co -2.46 5.69 1.00 held", "Co -1.23 4.98 3.00 held", "Co -2.45 5.68 5.04", "Co -1.20 5.00 7.05", "O -7.51 2.97 9.13", "P -6.35 3.73 9.81", "O -5.79 4.91 9.00", "O -5.17 2.73 10.18", "C -7.03 4.37 11.35", "C -6.18 5.45 12.03", "C -7.05 6.22 13.01", "F -7.69 5.34 13.86", "F -8.04 6.91 12.32", "C -6.27 7.25 13.88", "F -5.27 6.56 14.51", "F -5.71 8.17 13.03", "C -7.10 8.02 14.97", "F -7.65 7.10 15.81", "F -8.10 8.70 14.33", "C -6.29 9.05 15.83", "F -5.26 8.38 16.43", "F -5.79 10.00 14.99", "C -7.12 9.77 16.95", "F -8.14 10.46 16.35", "F -7.64 8.82 17.78", "C -6.31 10.79 17.83", "F -5.77 11.74 17.02", "F -5.31 10.11 18.47", "C -7.15 11.52 18.93", "F -8.15 12.23 18.33", "F -7.69 10.60 19.78", "C -6.36 12.54 19.82", "F -5.38 11.92 20.51", "F -5.82 13.53 19.07", "F -7.23 13.09 20.70", "H -4.26 2.88 9.77", "H -7.23 3.52 12.03", "H -8.01 4.79 11.05", "H -5.79 6.17 11.29", "H -5.33 5.02 12.58"]}, "run_times": ["rev-vdW-DF2 relaxation of a molecule in VASP, with the learned potential PET-MAD-S choosing the steps, 3 runs (37 atoms): 749 to 2,086 s each on 32 vCPUs (AMD EPYC).", "single points of a molecule in VASP, in rev-vdW-DF2, optB88-vdW, BEEF-vdW (37 atoms): 1,159 s on 32 vCPUs (AMD EPYC).", "single points of a molecule in VASP, in r²SCAN+rVV10 (37 atoms): 684 s on 32 vCPUs (AMD EPYC).", "rev-vdW-DF2 relaxation of a molecule in VASP, with the learned potential PET-MAD-S choosing the steps (2 atoms): 160 s on 8 vCPUs (AMD EPYC).", "single points of a molecule in VASP, in rev-vdW-DF2, optB88-vdW, BEEF-vdW (2 atoms): 206 s on 8 vCPUs (AMD EPYC).", "single points of a molecule in VASP, in r²SCAN+rVV10 (2 atoms): 183 s on 8 vCPUs (AMD EPYC).", "search over packings with the learned potential PET-MAD-S and D3, 6 runs (64 to 112 atoms): 597 to 2,267 s each on 32 vCPUs (AMD EPYC, Intel Xeon).", "rev-vdW-DF2 relaxation in VASP, with the learned potential PET-MAD-S choosing the steps, 13 runs (60 to 112 atoms): 9,300 to 35,049 s each on 32 vCPUs (AMD EPYC, Intel Xeon).", "rev-vdW-DF2 relaxation in VASP, with the learned potential PET-MAD-S choosing the steps, 6 runs (24 to 40 atoms): 2,604 to 10,462 s each on 16 vCPUs (AMD EPYC).", "rev-vdW-DF2 relaxation in VASP, with no result as it passed its time limit: 39,604 s on 32 vCPUs (AMD EPYC).", "rev-vdW-DF2 relaxation in VASP, with the learned potential PET-MAD-S choosing the steps (112 atoms): 11,587 s on 60 vCPUs (Intel Xeon).", "single points in VASP, with no result as it passed its time limit, 2 runs: 39,604 s each on 32 vCPUs (AMD EPYC).", "single points in VASP, with no result as it passed its time limit: 39,604 s on 60 vCPUs (AMD EPYC).", "single points in VASP, in r²SCAN+rVV10, with spin (112 atoms): 13,991 s on 60 vCPUs (Intel Xeon).", "single points in VASP, in rev-vdW-DF2, optB88-vdW, BEEF-vdW, with spin, 5 runs (24 to 64 atoms): 4,740 to 10,069 s each on 32 vCPUs (AMD EPYC, Intel Xeon).", "single points in VASP, in r²SCAN+rVV10, with spin, 5 runs (24 to 64 atoms): 8,538 to 17,277 s each on 32 vCPUs (AMD EPYC).", "search over packings with the learned potential PET-MAD-S and D3, 12 runs (36 to 64 atoms): 282 to 904 s each on 16 vCPUs (AMD EPYC, Intel Xeon)."]}